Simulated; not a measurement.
{"film": "amorphous In–Ga–Zn oxide (In:Ga:Zn = 2:3:1)", "defect": "an oxygen vacancy", "series": "Oxygen vacancies in amorphous In–Ga–Zn oxide (In:Ga:Zn = 2:3:1), from site to site", "method": "Plane-wave PAW DFT in our DFT code, at the one k-point (¼, ¼, ¼) and at the film's own fixed lattice. r²SCAN found the structures, with the middle of a smooth cutoff at 330 eV in the searches and then at 540 eV. HSE06, DD-PBE0 and HISS are single points at those structures, at 510 eV. DD-PBE0 has 1/ε∞ = 0.282 of exact exchange, by the film's calculated ε∞, and HISS is a double range-separated hybrid. An even number of electrons was relaxed without spin, and then tested for a lower magnetic state in r²SCAN, but in the hybrids only at saddles with a narrow gap. \"HSE06, relaxed\" is no single point, but has each structure converged again in HSE06. At each charge DFT relaxed starting structures about the site, and for a full shell that stayed there a learned potential proposed more. The lowest form at the site was taken, which needn't be the lowest in the cell. Where hops were searched, it then settled, step by step, into any lower minimum that it reaches with its electrons kept, either over less than 0.2 eV or, if that minimum is no hop away, by a way no higher than its lowest hop. Values are for the settled form unless they say otherwise. A vacancy lies at that O site of the perfect film which is left over when all O are matched to those by the least movement, so it can move while trapped electrons stay on some of the same metals. An ionised one often settles at another site, and its main level then includes that move. Annealing, which wasn't done, would let an ionised one find lower sites and the glass close up further about it, and so raise its levels. A hop moves an O or H by over 1.5 Å to another site, or changes what an H is bonded to. It keeps any trapped electrons at every minimum and saddle on its way, and in r²SCAN has a barrier back of at least 0.15 eV. Its barrier is r²SCAN's highest saddle over the start, with no zero-point energy or correction for images. Where it has several, those within 0.1 eV of that one were tested too, and some lower ones, as where its prefactor is large. Its rate adds the waiting time over any of them that lengthens the wait by a quarter or more in some method. An untested one may still be the slowest. A rate is along that one way, and counts no time in any minimum but the start. A hop's end may fall further. A single hop may be undone, so these aren't the activation energies of diffusion. Climbing-image nudged elastic bands (NEBs) ran towards the likeliest neighbouring minima. A saddle was sought at each hump, and any that converged was relaxed down both sides, until saddles, or NEBs with no hump, joined the two ends, or a few rounds had run. The lowest hops found are given, with each sort of end in turn. Rates are from harmonic transition-state theory with quantum modes and no thermal expansion, times Skodje and Truhlar's tunnelling factor for a parabolic barrier. A prefactor is one saddle's rate divided by exp(−barrier/kT), so it includes the zero-point energy, which the barrier leaves out. Every method's rate has r²SCAN's prefactor, in which any other mode within 15 cm⁻¹ of zero counts as 15. The modes are the whole cell's, at the lower cutoff. Structures and charges are r²SCAN's. In, Ga and Zn count as bonded to O within 2.65, 2.35 and 2.5 Å, and to H within 2.45, 2.2 and 2.25. A bond to O is broken or made if it passes that by 0.15 Å on both sides. Coordinates are in Å from the O, the vacant site, the H or the middle of two H.", "film's_making": "The film is modelled by 8 cubic, periodic and stoichiometric cells of 174 atoms, with no surface and no hydrogen of their own. A learned potential cooled each from a melt, at 10 K/ps from 1,900 to 700 K, at no pressure. r²SCAN relaxed the cells to zero pressure, though a cube keeps a shear stress of about 1 GPa, and aged them: it put a vacancy (neutral, and +2) or a proton at each O, or a hydride beside each metal atom, relaxed, undid that and relaxed again, and kept any form that was over 0.04 eV lower with no O–O or metal–metal bond. A wider search can still find lower ones. A sputtered or ALD film isn't made so, and its structure may differ.", "known_errors": "At 34 sites r²SCAN's search was repeated with twice the effort and another seed. Of their 50 lowest barriers, 37 stayed within 0.05 eV. The rest moved by a median of 24%, and three several-fold, mostly as the defect began in another form. At the full cutoff and with opposite finite differences, 12 hops' r²SCAN prefactors moved by 0.08 of a decade (root mean square; 20%), but the harmonic approximation itself wasn't tested. Converged again in cells eight times as large, in r²SCAN at the lower cutoff, 61 barriers moved by 0.10 eV (root mean square; 12% of their mean), and most where the defect rearranges the film widely. Nine more had saddles whose filled level lay over r²SCAN's conduction edge or within 0.3 eV of it, and at least four of those ionised. Even with their electrons kept at the defect, the nine fell by 25% on average (17% in HSE06 at those structures), and two by over 75%. At the same structures, 31 r²SCAN barriers differed in VASP by 0.05 eV (root mean square; 6%). Against the RPA at the same structures, 36 barriers of defects with H were on average 12% lower in r²SCAN, and 7 to 8% in HSE06 and DD-PBE0, while HISS's scattered by 12%. For 24 of bare vacancies, the root mean square difference was 5% in HSE06 and DD-PBE0, 10% in r²SCAN and 14% in HISS. ", "lab_check": "We found no measured barrier or rate that is known to be this defect's, so these values are unchecked. Models of films' anneals and transistors' drift that were built on like calculations have missed their tests against measurements.", "cell": {"atoms": "In24 Ga36 Zn12 O102", "side_Å": 12.98, "film's_density_g/cm³": 5.81}, "site": "cell 2, site 158 (In2Ga), an O that was chosen at random, apart from its cell's others", "charges": [{"charge": "+2", "start": {"vacant_O_site_in_the_perfect_film,_which_isn't_the_chosen_one": {"its_metals_(and_how_many_O_each_has)": "Ga at 1.90 Å (6 O), Ga at 1.93 Å (5 O), In at 2.10 Å (6 O)", "Bader_charge_e": -1.29, "electron's_potential_energy_over_the_mean_at_O_eV": 0.67}}, "search": "20 relaxations at neighbouring places, 31 NEBs and 44 saddles", "hops": [{"hop": "the vacancy moves", "saddles_on_the_way": 1, "film's_change": {"furthest_move": "O by 1.81 Å", "move_over_0.5_Å": "10 O, 1 Zn and 4 Ga", "bonds_broken": "2 In–O, 4 Ga–O and 2 Zn–O", "bonds_made": "4 Ga–O and 1 Zn–O"}, "saddle": {"its_unstable_mode_moves_most": "O", "moving_O's_metals": "Ga at 1.84 Å (4 O), In at 2.10 Å (5 O), Ga at 2.19 Å (6 O), Zn at 2.44 Å (4 O)", "atoms_within_3.5_Å_of_the_moving_O_xyz": "O 0.00 0.00 0.00; Ga -0.55 0.85 1.54; In -1.00 -0.11 -1.84; Ga 0.52 -2.11 -0.22; Zn 2.39 0.51 -0.08; O 2.15 -1.26 0.66; O 0.69 -1.56 -2.08; O -0.16 -0.27 3.00; O 0.78 1.92 2.28; O -2.87 -0.40 -1.05; O -0.27 1.68 -2.61; O -2.16 1.60 1.76; O -0.01 -2.90 1.45; O -1.02 -3.01 -1.11", "imaginary_wavenumber_cm⁻¹": 70}, "end": {"metals_about_the_emptied_site": "In2GaZn"}, "end_over_the_start_eV": {"r²SCAN": 0.21, "HSE06": 0.22, "DD-PBE0": 0.24, "HISS": 0.4, "HSE06, relaxed": 0.14}, "barrier_eV": {"r²SCAN": 0.53, "HSE06": 0.49, "DD-PBE0": 0.49, "HISS": 0.54, "HSE06, relaxed": 0.49}, "barrier's_range_across_methods": {"eV": 0.05, "percent_of_their_mean": 9}, "zero-point_change_eV": -0.01, "rates": {"100 °C": {"prefactor_THz": 9.7, "log10_of_the_rate_per_second": {"r²SCAN": 5.8, "HSE06": 6.4, "DD-PBE0": 6.3, "HISS": 5.7, "HSE06, relaxed": 6.3}, "range_in_decades": 0.6}, "250 °C": {"prefactor_THz": 9.4, "log10_of_the_rate_per_second": {"r²SCAN": 7.8, "HSE06": 8.3, "DD-PBE0": 8.2, "HISS": 7.8, "HSE06, relaxed": 8.2}, "range_in_decades": 0.5}, "400 °C": {"prefactor_THz": 9.3, "log10_of_the_rate_per_second": {"r²SCAN": 9.0, "HSE06": 9.3, "DD-PBE0": 9.3, "HISS": 9.0, "HSE06, relaxed": 9.3}, "range_in_decades": 0.4}}}, {"hop": "the vacancy moves", "saddles_on_the_way": 1, "at_the_highest": "a rearrangement on the way", "film's_change": {"furthest_move": "O by 1.70 Å", "move_over_0.5_Å": "4 O", "bonds_broken": "2 In–O and 4 Ga–O", "bonds_made": "2 In–O and 1 Ga–O"}, "saddle": {"its_unstable_mode_moves_most": "O", "moving_O's_metals": "Ga at 1.83 Å (4 O), Ga at 1.87 Å (4 O)", "atoms_within_3.5_Å_of_the_moving_O_xyz": "O 0.00 0.00 0.00; Ga -0.41 0.08 1.78; Ga -1.35 -0.52 -1.18; Ga 1.17 1.91 -0.72; O 2.23 0.52 -1.42; O -1.26 -2.36 -1.17; O -0.57 -0.16 -2.88; O 0.46 2.84 0.71; In 0.47 -2.93 0.11; O 0.94 0.97 2.67; O -2.92 0.25 -0.74; Zn 1.39 -0.80 -2.65; O -0.49 -1.54 2.66; O -1.58 1.40 2.29; O 2.24 -2.15 0.98; In 3.25 -0.67 0.00; O 1.21 -2.59 -1.93", "imaginary_wavenumber_cm⁻¹": 86}, "end": {"metals_about_the_emptied_site": "Ga3"}, "end_over_the_start_eV": {"r²SCAN": -0.04, "HSE06": -0.13, "DD-PBE0": -0.16, "HISS": -0.33, "HSE06, relaxed": -0.14}, "barrier_eV": {"r²SCAN": 0.57, "HSE06": 0.59, "DD-PBE0": 0.61, "HISS": 0.68, "HSE06, relaxed": 0.59}, "barrier's_range_across_methods": {"eV": 0.1, "percent_of_their_mean": 17}, "zero-point_change_eV": -0.03, "rates": {"100 °C": {"prefactor_THz": 17.0, "log10_of_the_rate_per_second": {"r²SCAN": 5.5, "HSE06": 5.3, "DD-PBE0": 5.0, "HISS": 4.1, "HSE06, relaxed": 5.3}, "range_in_decades": 1.4}, "250 °C": {"prefactor_THz": 16.0, "log10_of_the_rate_per_second": {"r²SCAN": 7.7, "HSE06": 7.6, "DD-PBE0": 7.4, "HISS": 6.7, "HSE06, relaxed": 7.6}, "range_in_decades": 1.0}, "400 °C": {"prefactor_THz": 16.0, "log10_of_the_rate_per_second": {"r²SCAN": 8.9, "HSE06": 8.8, "DD-PBE0": 8.7, "HISS": 8.1, "HSE06, relaxed": 8.8}, "range_in_decades": 0.8}}}, {"hop": "the vacancy moves", "saddles_on_the_way": 2, "at_the_highest": "a rearrangement on the way", "film's_change": {"furthest_move": "O by 2.00 Å", "move_over_0.5_Å": "4 O and 2 Ga", "bonds_broken": "1 In–O, 2 Ga–O and 1 Zn–O", "bonds_made": "4 Ga–O"}, "saddle": {"its_unstable_mode_moves_most": "Ga", "moving_O's_metals": "In at 1.99 Å (5 O), In at 2.05 Å (5 O)", "atoms_within_3.5_Å_of_the_moving_O_xyz": "O 0.00 0.00 0.00; In 1.48 0.58 -1.21; In -1.66 -1.19 0.18; O -2.57 0.74 0.39; Ga -1.91 2.12 -0.52; O 0.93 -0.74 -2.91; O 1.62 -2.72 -0.66; O -1.09 -2.92 -1.08; O 0.50 2.33 2.29; O 2.82 1.73 0.29; Ga 2.17 1.71 2.05; O -0.74 3.37 -0.10", "imaginary_wavenumber_cm⁻¹": 138}, "end": {"metals_about_the_emptied_site": "In2Ga"}, "end_over_the_start_eV": {"r²SCAN": 0.47, "HSE06": 0.48, "DD-PBE0": 0.48, "HISS": 0.53, "HSE06, relaxed": 0.47}, "barrier_eV": {"r²SCAN": 1.01, "HSE06": 1.07, "DD-PBE0": 1.09, "HISS": 1.15, "HSE06, relaxed": 1.07}, "barrier's_range_across_methods": {"eV": 0.14, "percent_of_their_mean": 13}, "zero-point_change_eV": -0.04, "other_saddles_that_slow_it": [{"over_r²SCAN's_highest_eV": {"r²SCAN": -0.2, "HSE06": -0.13, "DD-PBE0": -0.1, "HISS": 0.0}, "imaginary_wavenumber_cm⁻¹": 105, "zero-point_change_eV": -0.06, "prefactor_THz": {"100 °C": 48.0, "250 °C": 38.0, "400 °C": 34.0}}], "rates": {"100 °C": {"prefactor_THz": 140.0, "log10_of_the_rate_per_second": {"r²SCAN": 0.5, "HSE06": -0.3, "DD-PBE0": -0.6, "HISS": -1.9, "HSE06, relaxed": -0.3}, "range_in_decades": 2.5}, "250 °C": {"prefactor_THz": 130.0, "log10_of_the_rate_per_second": {"r²SCAN": 4.4, "HSE06": 3.7, "DD-PBE0": 3.5, "HISS": 2.4, "HSE06, relaxed": 3.7}, "range_in_decades": 2.0}, "400 °C": {"prefactor_THz": 130.0, "log10_of_the_rate_per_second": {"r²SCAN": 6.5, "HSE06": 6.0, "DD-PBE0": 5.8, "HISS": 4.8, "HSE06, relaxed": 6.0}, "range_in_decades": 1.7}}, "notes": ["Its rates count the other saddle given too, while the barrier and the prefactor beside them are those of r²SCAN's highest alone. A height over it is from single points at both saddles, as the search left them, with spin tested only at a narrow gap. Relaxed HSE06 takes HSE06's."]}]}, {"charge": "0", "start": {"vacant_O_site_in_the_perfect_film": {"its_metals_(and_how_many_O_each_has)": "Ga at 1.87 Å (4 O), In at 2.12 Å (6 O), In at 2.14 Å (5 O)", "Bader_charge_e": -1.29, "electron's_potential_energy_over_the_mean_at_O_eV": 0.18}, "trapped_electrons": {"of_the_highest_filled_level": "In with 4 O has 26% (and gains 0.63 e)"}}, "search": "12 relaxations at neighbouring places, 11 NEBs and 17 saddles", "ionising": "It can give electrons to the conduction band. In r²SCAN the lowest such way found has its top 0.91 eV over the start. That is only an upper bound, and has no rate, since the band lies well over its true edge at this k-point. That way is lower than any hop that was found at this charge, so in r²SCAN it would probably ionise first.", "hops": [{"hop": "the vacancy moves", "saddles_on_the_way": 1, "film's_change": {"furthest_move": "O by 3.29 Å", "move_over_0.5_Å": "2 O, 2 Ga and 1 In", "bonds_broken": "1 In–O and 2 Ga–O", "bonds_made": "2 In–O"}, "saddle": {"its_unstable_mode_moves_most": "O", "moving_O's_metals": "Ga at 1.77 Å (3 O), In at 1.97 Å (6 O)", "atoms_within_3.5_Å_of_the_moving_O_xyz": "O 0.00 0.00 0.00; Ga -1.59 0.62 0.47; In 1.71 -0.97 -0.04; O -2.47 0.23 -1.21; O -2.39 -0.88 1.31; O -0.14 2.04 -2.09; O 2.56 0.46 -1.35; In -0.29 2.95 -0.02; O 0.92 -2.39 -1.71; O 1.64 -1.80 1.93; Ga -1.68 1.16 -2.57; Ga 1.54 1.35 -2.57; O 3.04 0.33 1.33; O 0.53 0.62 3.36", "imaginary_wavenumber_cm⁻¹": 163}, "end": {"trapped_electrons": {"of_the_highest_filled_level": "Ga with 3 O has 26% (and gains 0.75 e), In with 4 O has 15% (and gains 0.46 e)", "closest_of_those_metals": "Ga–In at 2.72 Å, against 3.46 in the perfect film"}, "metals_about_the_emptied_site": "InGa2"}, "end_over_the_start_eV": {"r²SCAN": 0.15, "HSE06": 0.01, "DD-PBE0": -0.09, "HISS": -0.24, "HSE06, relaxed": 0.03}, "barrier_eV": {"r²SCAN": 1.47, "HSE06": 1.46, "DD-PBE0": 1.42, "HISS": 1.4, "HSE06, relaxed": 1.48}, "barrier's_range_across_methods": {"eV": 0.07, "percent_of_their_mean": 5}, "zero-point_change_eV": -0.03, "rates": {"100 °C": {"prefactor_THz": 16.0, "log10_of_the_rate_per_second": {"DD-PBE0": -6.0, "HISS": -5.8, "HSE06, relaxed": -6.7}, "range_in_decades": 1.0}, "250 °C": {"prefactor_THz": 15.0, "log10_of_the_rate_per_second": {"DD-PBE0": -0.5, "HISS": -0.4, "HSE06, relaxed": -1.1}, "range_in_decades": 0.7}, "400 °C": {"prefactor_THz": 14.0, "log10_of_the_rate_per_second": {"DD-PBE0": 2.5, "HISS": 2.6, "HSE06, relaxed": 2.1}, "range_in_decades": 0.5}}}], "notes": ["At the start, in r²SCAN and HSE06, the highest filled level lies over the conduction edge or within 0.3 eV of it, so in a larger cell the band may take its electrons."]}], "note_on_the_runs": "A run of rough relaxations has up to four, with the time of all and the steps of the longest.", "run_times": ["rough r²SCAN relaxations of a search, in our DFT code, 10 runs (173 atoms): 189 to 1,295 s each on 4 vCPUs (AMD EPYC, Intel Xeon).", "rough r²SCAN bands, with their saddles and descents, in our DFT code, 31 runs (173 atoms): 568 to 7,909 s each on 4 vCPUs (AMD EPYC, Intel Xeon).", "r²SCAN saddle search and single point, in our DFT code, 5 runs (173 atoms): 215 to 631 s each on 8 vCPUs (AMD EPYC, Intel Xeon).", "single points in HSE06, DD-PBE0, HISS, with the search for lower states, in our DFT code, 8 runs (173 atoms): 42 to 115 s each on one H100.", "HSE06 saddle search and single point, in our DFT code, 4 runs (173 atoms): 30 to 48 s each on one H100.", "r²SCAN relaxation and single point, in our DFT code, 4 runs (173 atoms): 172 to 622 s each on 8 vCPUs (AMD EPYC, Intel Xeon).", "HSE06 relaxation and single point, in our DFT code, 4 runs (173 atoms): 23 to 41 s each on one H100.", "the whole cell's rough r²SCAN force constants, by finite differences, in our DFT code, 7 runs (173 atoms): 226 to 259 s each on one H100.", "rough r²SCAN bands, with their saddles and descents, in our DFT code, 11 runs (173 atoms): 321 to 2,832 s each on 8 vCPUs (AMD EPYC, Intel Xeon).", "single points in r²SCAN, HSE06, DD-PBE0, HISS, with the search for lower states, in our DFT code, 2 runs (173 atoms): 41 to 42 s each on one H100."]}